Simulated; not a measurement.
{"formula": "Li4NAt", "space_group": "Pbcm", "property": "Bader charges", "method": {"name": "r²SCAN, with Bader's analysis of the density", "program": "our DFT code", "known_error": "In our tests on over 100 crystals, our DFT code's and VASP's mean charges of an element differed by 0.01 e in the median, and by about 0.3 e at most, in perchlorates, where our DFT code's match a calculation with all the electrons."}, "notes": ["A Bader charge is not an oxidation state: in a salt it's usually smaller, and in an alloy it also counts how the atoms share the space.", "Our own script averages the atoms' charges, and gives any maximum of the density on a bond between two like atoms of a non-metal or metalloid to those atoms.", "The values leave out spin–orbit coupling.", "The remaining notes are on the crystal's structure and ground state.", "Rough estimates, from structures that learned potentials relaxed, put some other structures of this formula higher, and DFT didn't calculate them.", "Nearly all the compounds of At from which the hull is built are copies of like elements' compounds, so a missing competing phase is likelier than usual.", "Spin–orbit coupling, left out unless a result names it, is strong in At. In our r²SCAN tests it raised four astatides' formation energies by 0.2 eV per At atom, lowered KAtF₄'s by as much, and narrowed the astatides' gaps by up to 0.9 eV.", "The gap in r²SCAN is typically 20 to 30% too narrow, by our tests."], "values": {"mean_charges_e": {"Li": 0.87, "N": -2.52, "At": -0.95}, "mean_basin_volumes_Å3": {"Li": 4.2, "N": 38.8, "At": 57.6}}, "structure": {"cell": {"a": 7.19, "b": 8.02, "c": 7.84}, "sites": [["Li", "4c", -0.0108, 0.25, 0], ["Li", "4d", 0.0229, 0.0045, 0.25], ["Li", "8e", 0.2621, 0.0116, 0.5188], ["N", "4a", 0, 0, 0], ["At", "4d", 0.4848, 0.1717, 0.25]], "relaxed_in": "r²SCAN", "starting_structure": "a guess, made by putting other elements into another crystal's structure, with its cell estimated from like compounds, by learned potentials and a fit to DFT's volumes"}, "ground_state": {"method": "r²SCAN", "program": "our DFT code", "energy_above_hull_meV_per_atom": 27, "magnetic_order": "none"}, "run_times": {"this_property": ["Our DFT code, r²SCAN single point with Bader charges (24 atoms, 96 k-points): 7 s on 16 vCPUs (AMD EPYC)."]}}